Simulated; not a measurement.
{"material": "Pm-3n V₃Sn(100) on Pm-3m CsPbCl₃(100)", "family": "metals on semiconductors and insulators", "design": {"substrate": "CsPbCl3", "film": "V3Sn", "fit": 1}, "method": "One abrupt interface between two stoichiometric slabs in vacuum, at 0 K, with the film strained to the substrate. Indices are on the axes of each space group's standard setting. Each crystal was relaxed beforehand in r²SCAN+rVV10 in VASP. The learned potential PET-MAD ranked its faces and endings, and with D3 chose the arrangement, and but for magnetic metals and some other magnets set the film's thinning and inner displacements and each slab's far face, which DFT holds as they are. r²SCAN+rVV10 in our DFT code (PAW, 480 eV, dipole correction) relaxed up to 6 Å on each side of the interface, and the same atoms of each slab alone, for up to three pairs of endings. The values are those of the pair with the highest work of separation less the cost of its two cuts, which is the potential's. Band edges are those of the unstrained bulk crystals in HSE06, plus any spin–orbit shift, lined up by the atoms' potentials in each slab's middle, and followed to the interface along any field there. The spin–orbit shifts of CsPbCl₃ are HSE06's own, on that build. They're how far the whole zone's edges move, against the mean potential, when the coupling is turned on.", "check_against_measurements": {"summary": "The barriers were compared with published measurements on 249 pairs, whatever face was measured and with a pair's two barriers related by its measured gap, and were 0.45 eV off for electrons and 0.53 for holes (root mean square), with the largest misses on wide gaps. Their differences between two substrates under one metal beat predicting none, though for electrons only narrowly without the gaps of over 5 eV, but those between two metals on one substrate didn't: they were 0.44 eV off against 0.38, though 70% of those measured at 0.2 eV or more had the right sign. The works were compared with those of 62 pairs, mostly from liquid drops on ceramics or glass and then raised by 28% (the median by which the solid metals' calculated surface energies exceed their liquids' measured surface tensions), and were 0.76 J/m² too high on average, most of all on nitrides, SiC and diamond, and their differences were worse than predicting none (1.04 against 0.54 J/m²). The dipole is unchecked. Where two metals' barriers were calculated to differ by 0.65 eV or more, the measured difference was typically a third of that, so a ranking of metals is the calculation's, and may not hold in real contacts. The 25 electron barriers that were calculated at 0.6 eV or less, with 1.5 eV or more for holes, were 0.5 eV too low on average. About a fifth of the library was added after this comparison: most of its magnets, ordered alloys and semimetals, every crystal of over 24 atoms, and those with Pr, Nd or a noble gas. Eleven electron barriers with those metals, seven of them Cr's, were then 0.77 eV off, or 0.43 without Cr on BN, which was 2.2 eV too low. Three more were stopped unfinished.", "properties": {"electron barrier": {"bar": "missed, with an error in a change of substrate of 0.63 eV, against a bar of 0.40 and 1.31 for predicting no change", "least_change_taken_as_resolved": "0.65 eV"}, "hole barrier": {"bar": "missed, with an error in a change of substrate of 0.80 eV, against a bar of 0.40 and 1.71 for predicting no change", "least_change_taken_as_resolved": "0.8 eV"}}, "failed": {"a barrier's change between two metals on one substrate": "an error of 0.44 eV, against a bar of 0.40 and 0.38 for predicting no change", "work of separation": "an error in a change of 1.04 J/m², against a bar of 0.45 and 0.54 for predicting no change"}}, "known_limit": "Against measurements of liquid metals on crystals with a gap, this method's works of separation did worse than predicting no change. They are those of ideal, clean faces, and can be many times the measured ones, above all on diamond, SiC and nitrides.", "warnings": ["Nothing tests how far the two crystals would react in time, or whether this interface could be grown. Other faces, endings or oxygen contents can give very different values."], "caution": "Some of these results are doubtful; see the notes after them.", "substrate": {"formula": "CsPbCl3", "space_group": "Pm-3m", "lattice_lengths_A": [5.625, 5.625, 5.625], "face": "(100)", "cells_in_the_ending": 1, "outer_planes_before_relaxing": "PbCl₂, CsCl at 2.8 Å", "on_the_relaxed_bare_face": "each element's outermost atom lies at a depth of 0.0 Å for Pb, 0.3 Å for Cl and 2.7 Å for Cs", "hse06_gap_eV": 1.34, "r2scan_rvv10_gap_without_spin_orbit_coupling_eV": 2.31, "spin_orbit_coupling_included": true, "bare_ionisation_energy_eV": 4.91, "bare_electron_affinity_eV": 3.57}, "film": {"formula": "V3Sn", "space_group": "Pm-3n", "lattice_lengths_A": [4.928, 4.928, 4.928], "face": "(100)", "cells_in_the_ending": 1, "outer_planes_before_relaxing": "V, V₂Sn at 1.2 Å, V at 2.5 Å", "on_the_relaxed_bare_face": "each element's outermost atom lies at a depth of 0.0 Å for V and 0.8 Å for Sn", "note": "The lattice lengths are the unstrained crystal's, and the bare levels the strained film's.", "bare_work_function_eV": 3.75}, "fit": "5 cells of V₃Sn(100) on 4 of CsPbCl₃(100), with [02-1] along [010], in 126.6 Å² and 180 atoms; the film is strained by +2.1% and +2.1% in the plane and −1.6% along its normal", "values": {"electron_barrier_eV": 1.0, "hole_barrier_eV": 0.34, "work_of_separation_J_per_m2": 1.47, "shortest_distance_across_A": 2.29, "interface_dipole_eV": -0.82}, "standard_errors": {}, "definitions": {"electron_barrier_eV": "The substrate's conduction edge less the Fermi level.", "hole_barrier_eV": "The Fermi level less the substrate's valence edge.", "work_of_separation_J_per_m2": "The energy to part the interface into two relaxed slabs, with the film still strained.", "shortest_distance_across_A": "The shortest distance between an atom of the substrate and one of the film.", "interface_dipole_eV": "How far joining raises the film's levels against the substrate's, from where a common vacuum level puts them."}, "search": ["the learned potential PET-MAD, with D3's dispersion, relaxed 32 placings of 4 pairs of endings, and has a work of separation of 1.45 J/m² for this one", "CsPbCl₃ ends, before relaxing and in one cell of its face, in PbCl₂, CsCl at 2.8 Å", "V₃Sn ends, before relaxing and in one cell of its face, in V, V₂Sn at 1.2 Å, V at 2.5 Å"], "other_endings": null, "bonding": "shortest distance across 2.29 Å (V–Cl, the film's atom first); contacts within 1.17 times their covalent radii and 0.7 Å of both atoms' shortest: V–Cl 10.3 per nm² at 2.29–2.49 Å, V–Pb 3.2 per nm² at 2.80–3.10 Å", "structure": {"cell_A": [[11.25, 0.0, 0.0], [0.0, 11.25, 0.0], [0.0, 0.0, 46.08]], "symbols": "Cs Cl Pb Cl Cl Cs Cl Pb Cl Cl Cs Cl Pb Cl Cl Cs Cl Pb Cl Cl Cs Cl Pb Cl Cl Cs Cl Pb Cl Cl Cs Cl Pb Cl Cl Cs Cl Pb Cl Cl Cs Cl Pb Cl Cl Cs Cl Pb Cl Cl Cs Cl Pb Cl Cl Cs Cl Pb Cl Cl Cs Cl Pb Cl Cl Cs Cl Pb Cl Cl Cs Cl Pb Cl Cl Cs Cl Pb Cl Cl V V Sn V V V Sn V V V Sn V V V Sn V V V Sn V V V Sn V V V Sn V V V Sn V V V Sn V V V Sn V V V Sn V V V Sn V V V Sn V V V Sn V V V Sn V V V Sn V V V Sn V V V Sn V V V Sn V V V Sn V V V Sn V V V Sn V V V Sn V V V Sn V V V Sn V", "substrate_atoms": 80, "positions_from_the_learned_potential_A": [[11.24, 11.25, 7.28], [2.78, 2.8, 6.74], [2.8, 2.81, 9.51], [11.24, 2.8, 9.65], [2.79, 0.0, 9.64], [0.0, 0.0, 12.43], [2.81, 2.81, 12.43], [2.81, 2.81, 15.25], [0.0, 2.81, 15.25], [2.81, 0.0, 15.25], [0.0, 0.0, 18.06], [2.81, 2.81, 18.06], [2.81, 2.81, 20.87], [0.0, 2.81, 20.87], [2.81, 0.0, 20.87], [11.19, 0.03, 23.19], [2.82, 2.81, 23.68], [1.71, 0.32, 26.82], [10.56, 2.28, 26.13], [4.22, 10.06, 26.25], [11.24, 5.62, 7.28], [2.78, 8.43, 6.74], [2.8, 8.44, 9.51], [11.24, 8.42, 9.65], [2.79, 5.63, 9.64], [0.0, 5.63, 12.43], [2.81, 8.44, 12.43], [2.81, 8.44, 15.25], [0.0, 8.44, 15.25], [2.81, 5.63, 15.25], [0.0, 5.63, 18.06], [2.81, 8.44, 18.06], [2.81, 8.44, 20.87], [0.0, 8.44, 20.87], [2.81, 5.63, 20.87], [0.14, 5.54, 23.58], [3.01, 8.13, 23.6], [3.87, 7.04, 26.79], [0.72, 8.18, 26.12], [1.89, 4.86, 26.87], [5.62, 11.25, 7.28], [8.4, 2.8, 6.74], [8.43, 2.81, 9.51], [5.62, 2.8, 9.65], [8.42, 0.0, 9.64], [5.63, 0.0, 12.43], [8.44, 2.81, 12.43], [8.44, 2.81, 15.25], [5.63, 2.81, 15.25], [8.44, 0.0, 15.25], [5.63, 0.0, 18.06], [8.44, 2.81, 18.06], [8.44, 2.81, 20.87], [5.63, 2.81, 20.87], [8.44, 0.0, 20.87], [5.59, 11.17, 23.19], [8.26, 2.95, 23.69], [7.13, 3.25, 26.44], [4.56, 1.77, 27.5], [7.18, 0.33, 26.17], [5.62, 5.62, 7.28], [8.4, 8.43, 6.74], [8.43, 8.44, 9.51], [5.62, 8.42, 9.65], [8.42, 5.63, 9.64], [5.63, 5.63, 12.43], [8.44, 8.44, 12.43], [8.44, 8.44, 15.25], [5.63, 8.44, 15.25], [8.44, 5.63, 15.25], [5.63, 5.63, 18.06], [8.44, 8.44, 18.06], [8.44, 8.44, 20.87], [5.63, 8.44, 20.87], [8.44, 5.63, 20.87], [5.68, 5.69, 23.26], [8.43, 8.67, 23.65], [9.9, 10.14, 26.84], [6.79, 8.65, 27.57], [8.29, 5.89, 26.1], [10.06, 10.0, 38.86], [8.23, 9.09, 38.86], [10.27, 7.3, 39.34], [1.26, 8.44, 37.87], [9.7, 8.42, 36.7], [10.82, 6.2, 36.69], [0.13, 10.69, 36.63], [1.26, 8.44, 35.5], [10.23, 10.12, 34.25], [8.04, 9.02, 34.25], [10.26, 7.32, 34.25], [1.27, 8.43, 33.06], [9.69, 8.47, 31.8], [10.81, 6.16, 31.86], [0.14, 10.7, 31.91], [1.26, 8.44, 30.57], [10.25, 10.02, 29.62], [8.05, 9.12, 29.52], [10.28, 7.28, 29.3], [1.24, 8.58, 28.35], [1.06, 5.5, 38.86], [10.48, 4.59, 38.86], [1.27, 2.8, 39.34], [3.51, 3.94, 37.87], [0.7, 3.92, 36.7], [1.82, 1.7, 36.69], [2.38, 6.19, 36.63], [3.51, 3.94, 35.5], [1.23, 5.62, 34.25], [10.29, 4.52, 34.25], [1.26, 2.82, 34.25], [3.52, 3.94, 33.05], [0.66, 3.93, 31.84], [1.84, 1.64, 31.85], [2.35, 6.16, 31.86], [3.51, 3.95, 30.54], [1.49, 5.61, 29.2], [10.44, 4.54, 29.73], [1.21, 2.68, 29.35], [3.5, 3.95, 28.44], [5.56, 7.75, 38.86], [3.73, 6.84, 38.86], [5.77, 5.05, 39.34], [8.01, 6.19, 37.87], [5.2, 6.17, 36.7], [6.32, 3.95, 36.69], [6.88, 8.44, 36.63], [8.01, 6.19, 35.5], [5.73, 7.87, 34.25], [3.54, 6.77, 34.25], [5.76, 5.07, 34.25], [8.01, 6.21, 33.02], [5.2, 6.24, 31.81], [6.31, 3.93, 31.79], [6.9, 8.47, 31.87], [8.04, 6.22, 30.56], [5.72, 7.95, 29.56], [3.52, 6.81, 29.57], [5.83, 5.16, 29.24], [8.7, 5.23, 28.28], [7.81, 3.25, 38.86], [5.98, 2.34, 38.86], [8.02, 0.55, 39.34], [10.26, 1.69, 37.87], [7.45, 1.67, 36.7], [8.57, 10.7, 36.69], [9.13, 3.94, 36.63], [10.26, 1.69, 35.5], [7.98, 3.37, 34.25], [5.79, 2.27, 34.25], [8.01, 0.57, 34.25], [10.26, 1.7, 33.04], [7.42, 1.72, 31.82], [8.58, 10.69, 31.79], [9.1, 3.94, 31.92], [10.22, 1.7, 30.6], [7.94, 3.38, 29.59], [5.73, 2.29, 29.53], [8.05, 0.63, 29.28], [9.84, 2.76, 28.25], [3.31, 1.0, 38.86], [1.48, 0.09, 38.86], [3.52, 9.55, 39.34], [5.76, 10.69, 37.87], [2.95, 10.67, 36.7], [4.07, 8.45, 36.69], [4.63, 1.69, 36.63], [5.76, 10.69, 35.5], [3.48, 1.12, 34.25], [1.29, 0.02, 34.25], [3.51, 9.57, 34.25], [5.76, 10.7, 33.06], [2.94, 10.72, 31.82], [4.1, 8.4, 31.83], [4.64, 1.67, 31.88], [5.8, 10.72, 30.5], [3.45, 1.1, 29.53], [1.3, 11.06, 29.54], [3.57, 9.59, 29.34], [5.76, 10.8, 28.03]], "relaxed_positions_A": [[11.24, 11.25, 7.28], [2.78, 2.8, 6.74], [2.8, 2.81, 9.51], [11.24, 2.8, 9.65], [2.79, 0.0, 9.64], [0.0, 0.0, 12.43], [2.81, 2.81, 12.43], [2.81, 2.81, 15.25], [0.0, 2.81, 15.25], [2.81, 0.0, 15.25], [0.0, 0.0, 18.06], [2.81, 2.81, 18.06], [2.81, 2.81, 20.87], [0.0, 2.81, 20.87], [2.81, 0.0, 20.87], [11.19, 0.02, 23.12], [2.91, 2.82, 23.71], [1.63, 0.48, 26.89], [10.26, 2.43, 26.1], [4.21, 10.1, 26.25], [11.24, 5.62, 7.28], [2.78, 8.43, 6.74], [2.8, 8.44, 9.51], [11.24, 8.42, 9.65], [2.79, 5.63, 9.64], [0.0, 5.63, 12.43], [2.81, 8.44, 12.43], [2.81, 8.44, 15.25], [0.0, 8.44, 15.25], [2.81, 5.63, 15.25], [0.0, 5.63, 18.06], [2.81, 8.44, 18.06], [2.81, 8.44, 20.87], [0.0, 8.44, 20.87], [2.81, 5.63, 20.87], [0.03, 5.71, 23.45], [3.05, 8.08, 23.6], [3.72, 7.27, 26.81], [0.89, 8.53, 26.11], [1.71, 5.06, 26.81], [5.62, 11.25, 7.28], [8.4, 2.8, 6.74], [8.43, 2.81, 9.51], [5.62, 2.8, 9.65], [8.42, 0.0, 9.64], [5.63, 0.0, 12.43], [8.44, 2.81, 12.43], [8.44, 2.81, 15.25], [5.63, 2.81, 15.25], [8.44, 0.0, 15.25], [5.63, 0.0, 18.06], [8.44, 2.81, 18.06], [8.44, 2.81, 20.87], [5.63, 2.81, 20.87], [8.44, 0.0, 20.87], [5.57, 11.24, 23.15], [8.06, 2.86, 23.62], [7.28, 3.15, 26.6], [4.65, 1.69, 27.59], [7.17, 0.26, 26.18], [5.62, 5.62, 7.28], [8.4, 8.43, 6.74], [8.43, 8.44, 9.51], [5.62, 8.42, 9.65], [8.42, 5.63, 9.64], [5.63, 5.63, 12.43], [8.44, 8.44, 12.43], [8.44, 8.44, 15.25], [5.63, 8.44, 15.25], [8.44, 5.63, 15.25], [5.63, 5.63, 18.06], [8.44, 8.44, 18.06], [8.44, 8.44, 20.87], [5.63, 8.44, 20.87], [8.44, 5.63, 20.87], [5.62, 5.58, 23.16], [8.66, 8.62, 23.69], [9.77, 10.15, 26.8], [6.8, 8.62, 27.57], [8.43, 5.8, 26.11], [10.06, 10.01, 38.95], [8.22, 9.1, 38.94], [10.26, 7.3, 39.43], [1.25, 8.45, 37.96], [9.7, 8.43, 36.79], [10.81, 6.2, 36.78], [0.13, 10.7, 36.71], [1.26, 8.45, 35.59], [10.22, 10.12, 34.33], [8.04, 9.03, 34.34], [10.26, 7.33, 34.34], [1.26, 8.43, 33.12], [9.74, 8.47, 31.88], [10.76, 6.15, 31.95], [0.13, 10.71, 31.97], [1.26, 8.47, 30.69], [10.31, 10.05, 29.59], [8.05, 9.12, 29.56], [10.31, 7.29, 29.39], [1.05, 8.9, 28.39], [1.06, 5.51, 38.95], [10.47, 4.6, 38.94], [1.26, 2.8, 39.43], [3.5, 3.95, 37.96], [0.7, 3.93, 36.79], [1.81, 1.7, 36.78], [2.38, 6.2, 36.71], [3.51, 3.95, 35.59], [1.22, 5.62, 34.33], [10.29, 4.53, 34.34], [1.26, 2.83, 34.34], [3.53, 3.94, 33.11], [0.67, 3.9, 31.89], [1.86, 1.64, 31.94], [2.33, 6.15, 31.91], [3.57, 3.93, 30.64], [1.48, 5.56, 29.23], [10.43, 4.52, 29.79], [1.33, 2.73, 29.42], [3.36, 4.4, 28.37], [5.56, 7.76, 38.95], [3.72, 6.85, 38.94], [5.76, 5.05, 39.43], [8.0, 6.2, 37.96], [5.2, 6.18, 36.79], [6.31, 3.95, 36.78], [6.88, 8.45, 36.71], [8.01, 6.2, 35.59], [5.72, 7.87, 34.33], [3.54, 6.78, 34.34], [5.76, 5.08, 34.34], [8.02, 6.17, 33.12], [5.17, 6.19, 31.85], [6.33, 3.9, 31.89], [6.92, 8.42, 31.94], [8.08, 6.19, 30.64], [5.78, 7.9, 29.58], [3.6, 6.66, 29.61], [5.89, 5.08, 29.33], [8.64, 5.39, 28.36], [7.81, 3.26, 38.95], [5.97, 2.35, 38.94], [8.01, 0.55, 39.43], [10.25, 1.7, 37.96], [7.45, 1.68, 36.79], [8.56, 10.7, 36.78], [9.13, 3.95, 36.71], [10.26, 1.7, 35.59], [7.97, 3.37, 34.33], [5.79, 2.28, 34.34], [8.01, 0.58, 34.34], [10.27, 1.7, 33.12], [7.44, 1.71, 31.88], [8.57, 10.66, 31.86], [9.1, 3.92, 32.0], [10.28, 1.73, 30.68], [8.06, 3.37, 29.58], [5.77, 2.25, 29.61], [8.09, 0.63, 29.37], [10.0, 2.56, 28.37], [3.31, 1.01, 38.95], [1.47, 0.1, 38.94], [3.51, 9.55, 39.43], [5.75, 10.7, 37.96], [2.95, 10.68, 36.79], [4.06, 8.45, 36.78], [4.63, 1.7, 36.71], [5.76, 10.7, 35.59], [3.47, 1.12, 34.33], [1.29, 0.03, 34.34], [3.51, 9.58, 34.34], [5.8, 10.66, 33.15], [2.92, 10.7, 31.86], [4.12, 8.37, 31.92], [4.65, 1.65, 31.96], [5.81, 10.69, 30.52], [3.54, 0.99, 29.59], [1.35, 11.13, 29.61], [3.57, 9.49, 29.43], [5.74, 10.78, 28.09]], "largest_force_eV_per_A": 0.074}, "notes_on_the_results": {"warnings": ["Alone, the slab of CsPbCl₃ carries a field, by which its bare levels were moved 0.17 eV.", "The joined cell has rearranged, moving an atom of Pb in CsPbCl₃ by 2.6 Å, and another search could end elsewhere.", "The crystals have begun to react or mix, and the values include that. These atoms have lost at least half of their shortest bonds to their own crystal, and are bonded to the other: 2 Cl of CsPbCl₃ (from Pb to V).", "The comparison with measurements had no search of the whole zone, and took every spin–orbit shift from r²SCAN, so it doesn't test how the edges of CsPbCl₃ are found here."], "why_null": "Values of other_endings that aren't known to be sound are left out."}, "run_times": ["structure search with the learned potential PET-MAD and D3 (180 atoms): 459 s on 16 vCPUs (AMD EPYC).", "r²SCAN+rVV10 potentials and edges of a bulk crystal in our DFT code (5 atoms): 5 s on 16 vCPUs (AMD EPYC).", "HSE06 band edges of a bulk crystal in our DFT code (5 atoms): 9 s on 16 vCPUs (AMD EPYC).", "r²SCAN+rVV10 relaxation of a slab in our DFT code, 8 runs (80 to 180 atoms): 92 to 3,204 s each on 16 vCPUs (AMD EPYC, Intel Xeon).", "r²SCAN+rVV10 single point of a slab in our DFT code, 3 runs (180 atoms): 307 to 399 s each on 60 vCPUs (AMD EPYC).", "r²SCAN+rVV10 single point of a slab in our DFT code, 4 runs (80 to 100 atoms): 116 to 243 s each on 16 vCPUs (AMD EPYC, Intel Xeon).", "HSE06 band edges of CsPbCl₃, at listed points and over the zone, in our DFT code (5 atoms): 10 s on 16 vCPUs (AMD EPYC).", "HSE06 band edges of CsPbCl₃ over the zone, without and with spin–orbit coupling, each started from r²SCAN, in our DFT code (5 atoms): 109 s on 16 vCPUs (Intel Xeon)."]}